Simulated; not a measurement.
{"formula": "Sc(NH3)3Cl3", "space_group": "P-1", "property": "effective masses", "method": {"name": "r²SCAN+rVV10 without spin–orbit coupling or phonons, as the bare bands' conductivity masses, averaged over each edge's carriers at 300 K", "program": "The DFT code and BoltzTraP2 26.3.1"}, "notes": ["A carrier's mass is the harmonic mean over directions.", "The distance to the next band is the least at one k-point, among the states within 0.1 eV of the edge.", "Coordinates of k are in the reciprocal axes of the conventional cell.", "The remaining notes are on the crystal's structure and ground state.", "In a crystal of molecules, the gap in r²SCAN+rVV10 was typically 35 to 45% narrower than by G₀W₀ in our tests."], "structure": {"cell": {"a": 5.812, "b": 6.741, "c": 9.635, "alpha": 85.26, "beta": 85.82, "gamma": 85.25}, "sites": [["Sc", "1a", 0, 0, 0], ["Sc", "1h", 0.5, 0.5, 0.5], ["N", "2i", 0.1956, 0.9914, 0.7867], ["N", "2i", 0.2099, 0.7214, 0.0804], ["N", "2i", 0.2433, 0.312, 0.418], ["H", "2i", 0.0911, 0.0493, 0.7104], ["H", "2i", 0.0823, 0.32, 0.468], ["H", "2i", 0.1398, 0.5897, 0.0723], ["H", "2i", 0.2455, 0.8479, 0.7638], ["H", "2i", 0.2373, 0.7271, 0.1835], ["H", "2i", 0.2186, 0.343, 0.3145], ["H", "2i", 0.2987, 0.164, 0.4269], ["H", "2i", 0.3393, 0.0695, 0.7753], ["H", "2i", 0.3712, 0.7096, 0.0305], ["Cl", "2i", 0.2697, 0.8099, 0.4179], ["Cl", "2i", 0.2756, 0.4953, 0.7275], ["Cl", "2i", 0.2784, 0.2012, 0.087]], "relaxed_in": "r²SCAN+rVV10", "starting_structure": "a guess, made by putting other elements into another crystal's structure, and relaxing or resizing it with learned potentials"}, "values": {"electron_mass_mₑ": 8.8, "electron_masses_by_direction_mₑ": {"at 4° from the normal to the ac plane": 4.5, "at 13° from [101]": 14, "at 15° from [10−1]": 22}, "electron_density_of_states_mass_mₑ": 10, "effective_density_of_conduction_states_at_300_K_per_cm3": 8.2e+20, "conduction_bottom_at": "Γ", "distance_to_the_next_conduction_band_eV": 0.0, "hole_mass_mₑ": 5.7, "hole_masses_by_direction_mₑ": {"at 17° from [01−1]": 2.7, "at 6° from [1−1−1]": 8.7, "at 27° from [110]": 25}, "hole_density_of_states_mass_mₑ": 6.3, "effective_density_of_valence_states_at_300_K_per_cm3": 4e+20, "valence_top_at": "zone-boundary point k = (0.5, 0, 0)", "distance_to_the_next_valence_band_eV": 0.01}, "ground_state": {"method": "r²SCAN+rVV10", "program": "dft", "energy_above_hull_meV_per_atom": 0, "magnetic_order": "none"}, "notes_on_the_results": {"on_the_method": {"known_error": "We have no test on crystals of molecules or on bands as narrow as its electrons' and holes', whose masses depend strongly on the functional, and whose real carriers often hop as small polarons."}}, "run_times": {"this_property": ["r²SCAN+rVV10 single point with band energies, 5 runs (32 atoms, 24 k-points): from 6 s (bands at 42 k-points) to 52 s (bands at 320 k-points) on 16 vCPUs (Intel Xeon), summing to 2.3 min.", "BoltzTraP2, band interpolation and Boltzmann transport (32 atoms, 12 bands, 382 irreducible k-points): 9 s on 4 vCPUs (Intel Xeon).", "Together these used 37 vCPU-minutes."]}}